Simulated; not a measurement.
{"reaction": "SnH3Cl + AlH3 → SnH4 + AlH2Cl", "what": "Exchange of ligands in the gas: Cl on Sn changes places with H on the Al of AlH3.", "about": "One reaction of two uncharged molecules in the gas. The first is a precursor for atomic layer or chemical vapour deposition, a fragment of one or the product of its earlier exchanges, and the other a co-reactant, etchant, by-product or radical that it may meet. Such reactions run where doses overlap, and are only analogues of those on a surface. The reaction was listed by rule, so the same pair may react faster in another way, and its molecules may never have been made. Each is taken as a monomer, though some, such as BH3 and many of Al's, dimerise. Formulas show which atoms are joined, and no multiple bonds.", "method": {"program": "PySCF 2.15.1, in Gaussian basis sets with density fitting. Elements beyond Kr have scalar-relativistic core potentials, and lighter ones no relativity.", "search": "The learned potential OrbMol-v2 searched each molecule's shapes, conformers and spins. It sought the path from random guesses with the bonds half made, and by drawing the free molecules together, and followed each saddle down on both sides. Isomers of one complex are taken to interconvert freely.", "structures": "The lowest few forms of each molecule and the lowest path's saddles were relaxed in ωB97X-D3(BJ), in def2-TZVP with def2-SVP on C and H. So were that path's intermediates, and the reactants' complex and the deepest one where the potential binds them by over 34 kJ/mol, in one whole spin. That functional also gave the harmonic vibrations (by finite differences), the dipoles, the Mayer bond orders and the Hirshfeld charges, whose free atoms are spherical, spin-restricted Hartree–Fock ones.", "energies": "Single points on those structures in def2-TZVPD, with no counterpoise correction. ωB97M-V is the main method, and each molecule has the spin that is lowest in it. Open shells are unrestricted, and so is a singlet saddle, pair's complex or molecule with a partly filled d shell, where ωB97X-D3(BJ) finds that lower. Those states were tested for stability only in that functional, from which the others start. The d⁰ molecules of Cr, Ru and Os were tested too, unless a doubt says otherwise, but are taken as open shells only where all four functionals prefer that by 8 kJ/mol or more, since exact exchange favours it. Other singlet molecules are restricted and untested. r²SCAN has no exact exchange, and usually puts barriers too low. Spin–orbit coupling is left out, but for the levels of free O, OH and halogen atoms, which are from separate first-order PBE0 runs in our DFT code.", "CCSD(T)": "On restricted Hartree–Fock orbitals with a frozen core, in def2-TZVPP, plus MP2's change on going to def2-QZVPP. It isn't extrapolated to a complete basis. Transition metals' outer s and p shells, and the d shells of Ga to Br and In to I, are correlated in these valence bases with no counterpoise correction, which overbinds their saddles and complexes (by up to 26 kJ/mol, or 39%, in a few tests in MP2).", "thermal_terms": "Ideal gases at 1 bar, of rigid rotors with unscaled harmonic vibrations, each in one conformer. The entropy of modes under about 100 cm⁻¹ is damped by Grimme's formula. All the methods share these terms.", "rates": "Transition-state theory from the free reactants over each saddle, with Eckart's tunnelling. That is in series with their meeting, as hard spheres 5 Å across, and with the products' parting, by detailed balance with such a meeting (or for a single product, with its falling apart at kT/h). They're forward rates, in the limit of high pressure, with any complex in a steady state. An error of 10 kJ/mol changes one eightfold at 300 °C. The shared entropies' error can be tenfold too, and isn't in the spread."}, "known_errors": ["Against measurements on small molecules, ωB97M-V missed three of our five marks. Its reaction enthalpies are off by 7 kJ/mol on average (8%) in 27 cases with no transition metal, which passed, and by 20 (24%) in 14 with one, which missed. Its 16 rates of abstraction are off threefold on average, which passed. Its 12 other rates are off twentyfold, and their changes between like cases by 106%, which missed. The worst are its only two of transition metals: Ti(NMe2)4 with NH3 is ten million times too slow, for no known reason, and Fe(CO)4 with H2, which changes spin, 20,000 times too fast. Its 20 activation energies are off by 7 kJ/mol (42%), which missed. In that order CCSD(T), which lacks that Ti case, is off by 6%, 16%, elevenfold, eightfold and 21%. Four more cases have no calculated rate. Nearly all the rates are of silanes and germanes, and none is of Mo, W, Ru, Rh or Ir, nor of an exchange between centres, a silylation, an addition to an oxo or a transfer of O.", "In 47 random cases with a rate, most of them small, a separate search from other random starts gave one over ten times higher in 1 (2%), by 300,000 times, and over ten times lower in 2.", "DFT refines only the potential's lowest saddle for a stage, unless that fails. "], "molecules": {"SnH3Cl": {"spin": "singlet", "reacting_bonds": ["Sn–Cl 2.32 Å, order 0.94"], "charges_e": ["Sn +0.45"], "dipole_D": 2.55, "symmetry_number": 3}, "AlH3": {"spin": "singlet", "reacting_bonds": ["Al–H 1.59 Å, order 0.95"], "charges_e": ["Al +0.49"], "dipole_D": 0.0, "symmetry_number": 6}, "SnH4": {"spin": "singlet", "reacting_bonds": ["Sn–H 1.70 Å, order 0.95"], "charges_e": ["Sn +0.35"], "dipole_D": 0.0, "symmetry_number": 12}, "AlH2Cl": {"spin": "singlet", "reacting_bonds": ["Al–Cl 2.10 Å, order 1.18"], "charges_e": ["Al +0.52"], "dipole_D": 1.3, "symmetry_number": 2}}, "reaction_enthalpy_at_298_K_kJ_mol": {"ωB97M-V": -80.3, "PW6B95-D3(BJ)": -78.3, "PBE0-D3(BJ)": -79.4, "r²SCAN-D4": -82.5, "CCSD(T)": -80.0, "range": "4.2 kJ/mol, 5% of their mean size", "signs": "agree"}, "of_which_zero_point_kJ_mol": 1.8, "reaction_entropy_at_298_K_J_mol_K": -1.6, "ωB97M-V_reaction_free_energy_at_1_bar_kJ_mol": {"100 °C": -79.7, "200 °C": -79.5, "300 °C": -79.2, "400 °C": -79.0}, "paths": [{"whole_spin": "singlet", "tries": 192, "path": "The lowest found. A lower one may exist.", "stages": [{"saddle_between": "the reactants' complex and the products' complex, by descents in DFT", "imaginary_mode_cm-1": "158i", "enthalpy_over_the_free_reactants_at_298_K_kJ_mol": {"ωB97M-V": -40.0, "PW6B95-D3(BJ)": -48.7, "PBE0-D3(BJ)": -50.8, "r²SCAN-D4": -53.7, "CCSD(T)": -41.9, "range": "13.7 kJ/mol, 29% of their mean size", "signs": "agree"}, "of_which_zero_point_kJ_mol": 9.0, "entropy_at_298_K_J_mol_K": -135.7, "parting": ["Sn–Cl 2.58 Å, order 0.49", "Al–H 1.66 Å, order 0.56"], "forming": ["Sn–H 2.03 Å, order 0.36", "Al–Cl 2.28 Å, order 0.65"], "other_bonds_between_the_two": ["Sn–Al 3.17 Å, order 0.17"], "charge_on_the_first_reactants_atoms_e": 0.12, "structure_Å": "Sn 0.00 0.00 0.00; Cl -0.76 2.30 -0.91; H -0.47 0.70 1.49; H -1.03 -1.32 -0.31; H 1.67 -0.27 0.05; Al -0.12 1.32 -2.87; H 0.28 -0.04 -2.01; H 1.18 2.04 -3.40; H -1.41 1.05 -3.75"}], "lowest_complexes_found": [{"what": "the products' complex", "enthalpy_over_the_free_reactants_at_298_K_kJ_mol": {"ωB97M-V": -104.3, "PW6B95-D3(BJ)": -107.8, "PBE0-D3(BJ)": -109.3, "r²SCAN-D4": -111.2, "range": "6.9 kJ/mol, 6% of their mean size", "signs": "agree"}, "entropy_at_298_K_J_mol_K": -118.0, "parting": ["Sn–Cl 3.39 Å, order 0.07", "Al–H 1.90 Å, order 0.25"], "forming": ["Sn–H 1.75 Å, order 0.68", "Al–Cl 2.14 Å, order 1.02"], "other_bonds_between_the_two": ["Sn–Al 3.20 Å, order 0.17"], "charge_on_the_first_reactants_atoms_e": 0.03}, {"what": "the reactants' complex", "enthalpy_over_the_free_reactants_at_298_K_kJ_mol": {"ωB97M-V": -49.7, "PW6B95-D3(BJ)": -53.0, "PBE0-D3(BJ)": -53.7, "r²SCAN-D4": -54.0, "range": "4.3 kJ/mol, 8% of their mean size", "signs": "agree"}, "entropy_at_298_K_J_mol_K": -120.0, "parting": ["Sn–Cl 2.40 Å, order 0.72", "Al–H 1.61 Å, order 0.84"], "forming": ["Sn–H 2.72 Å, order 0.10", "Al–Cl 2.43 Å, order 0.43"], "charge_on_the_first_reactants_atoms_e": 0.24}]}], "rates": {"°C": [100, 200, 300, 400], "log10_rate_constant_cm3_per_molecule_and_s": {"ωB97M-V": [-9.4, -9.5, -9.8, -10.1], "PW6B95-D3(BJ)": [-9.4, -9.3, -9.4, -9.6], "PBE0-D3(BJ)": [-9.4, -9.3, -9.4, -9.5], "r²SCAN-D4": [-9.4, -9.3, -9.3, -9.4], "CCSD(T)": [-9.4, -9.4, -9.7, -10.0], "range": [0.0, 0.2, 0.5, 0.7]}, "ωB97M-V_log10_chance_per_collision": [0.0, -0.2, -0.5, -0.9], "ωB97M-V_limited_at_300_°C_by": "a saddle", "ωB97M-V_tunnelling_factor_at_the_highest_saddle": [1.0, 1.0, 1.0, 1.0]}, "doubts": ["Some of these results are doubtful; see the notes after them."], "notes_on_the_results": {"doubts": ["Its highest saddle lies below the free reactants in electronic energy, where transition-state theory overstates the rate. No barrier was sought on the way into the complex before it."]}, "run_times": ["search over shapes, conformers and spins, with the learned potential OrbMol-v2, 4 runs (4 to 5 atoms): 13 to 16 s each on 4 vCPUs (AMD EPYC, Intel Xeon).", "ωB97X-D3(BJ) relaxations and vibrations, and single points in four functionals, in PySCF, 4 runs (4 to 5 atoms): 15 to 69 s each on 4 vCPUs (AMD EPYC, Intel Xeon).", "search for a reaction's path, with the learned potential OrbMol-v2, 2 runs (9 atoms): 90 to 302 s each on 16 vCPUs (AMD EPYC, Intel Xeon).", "ωB97X-D3(BJ) saddle search and vibrations, and single points in four functionals, in PySCF (9 atoms): 396 s on 8 vCPUs (AMD EPYC).", "ωB97X-D3(BJ) relaxation of a complex, its vibrations, and single points in four functionals, in PySCF, 2 runs (9 atoms): 198 to 233 s each on 8 vCPUs (AMD EPYC).", "CCSD(T) in a triple-zeta basis, and MP2 in that and a quadruple-zeta one, in PySCF (9 atoms): 168 s on 8 vCPUs (AMD EPYC).", "CCSD(T) in a triple-zeta basis, and MP2 in that and a quadruple-zeta one, in PySCF, 4 runs (4 to 5 atoms): 7 to 55 s each on 4 vCPUs (AMD EPYC, Intel Xeon)."]}